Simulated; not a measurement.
{"reaction": "Al(CH3)2Cl + AlH(CH3)2 → AlH(CH3)Cl + Al(CH3)3", "what": "Exchange of ligands in the gas: CH3 on Al changes places with H on the Al of AlH(CH3)2.", "about": "One reaction of two uncharged molecules in the gas. The first is a precursor for atomic layer or chemical vapour deposition, a fragment of one or the product of its earlier exchanges, and the other a co-reactant, etchant, by-product or radical that it may meet. Such reactions run where doses overlap, and are only analogues of those on a surface. The reaction was listed by rule, so the same pair may react faster in another way, and its molecules may never have been made. Each is taken as a monomer, though some, such as BH3 and many of Al's, dimerise. Formulas show which atoms are joined, and no multiple bonds.", "method": {"program": "PySCF 2.15.1, in Gaussian basis sets with density fitting. Elements beyond Kr have scalar-relativistic core potentials, and lighter ones no relativity.", "search": "The learned potential OrbMol-v2 searched each molecule's shapes, conformers and spins. It sought the path from random guesses with the bonds half made, and by drawing the free molecules together, and followed each saddle down on both sides. Isomers of one complex are taken to interconvert freely.", "structures": "The lowest few forms of each molecule and the lowest path's saddles were relaxed in ωB97X-D3(BJ), in def2-TZVP with def2-SVP on C and H. So were that path's intermediates, and the reactants' complex and the deepest one where the potential binds them by over 34 kJ/mol, in one whole spin. That functional also gave the harmonic vibrations (by finite differences), the dipoles, the Mayer bond orders and the Hirshfeld charges, whose free atoms are spherical, spin-restricted Hartree–Fock ones.", "energies": "Single points on those structures in def2-TZVPD, with no counterpoise correction. ωB97M-V is the main method, and each molecule has the spin that is lowest in it. Open shells are unrestricted, and so is a singlet saddle, pair's complex or molecule with a partly filled d shell, where ωB97X-D3(BJ) finds that lower. Those states were tested for stability only in that functional, from which the others start. The d⁰ molecules of Cr, Ru and Os were tested too, unless a doubt says otherwise, but are taken as open shells only where all four functionals prefer that by 8 kJ/mol or more, since exact exchange favours it. Other singlet molecules are restricted and untested. r²SCAN has no exact exchange, and usually puts barriers too low. Spin–orbit coupling is left out, but for the levels of free O, OH and halogen atoms, which are from separate first-order PBE0 runs in our DFT code.", "CCSD(T)": "On restricted Hartree–Fock orbitals with a frozen core, in def2-TZVPP, plus MP2's change on going to def2-QZVPP. It isn't extrapolated to a complete basis. Transition metals' outer s and p shells, and the d shells of Ga to Br and In to I, are correlated in these valence bases with no counterpoise correction, which overbinds their saddles and complexes (by up to 26 kJ/mol, or 39%, in a few tests in MP2).", "thermal_terms": "Ideal gases at 1 bar, of rigid rotors with unscaled harmonic vibrations, each in one conformer. The entropy of modes under about 100 cm⁻¹ is damped by Grimme's formula. All the methods share these terms.", "rates": "Transition-state theory from the free reactants over each saddle, with Eckart's tunnelling. That is in series with their meeting, as hard spheres 5 Å across, and with the products' parting, by detailed balance with such a meeting (or for a single product, with its falling apart at kT/h). They're forward rates, in the limit of high pressure, with any complex in a steady state. An error of 10 kJ/mol changes one eightfold at 300 °C. The shared entropies' error can be tenfold too, and isn't in the spread."}, "known_errors": ["Against measurements on small molecules, ωB97M-V missed three of our five marks. Its reaction enthalpies are off by 7 kJ/mol on average (8%) in 27 cases with no transition metal, which passed, and by 20 (24%) in 14 with one, which missed. Its 16 rates of abstraction are off threefold on average, which passed. Its 12 other rates are off twentyfold, and their changes between like cases by 106%, which missed. The worst are its only two of transition metals: Ti(NMe2)4 with NH3 is ten million times too slow, for no known reason, and Fe(CO)4 with H2, which changes spin, 20,000 times too fast. Its 20 activation energies are off by 7 kJ/mol (42%), which missed. In that order CCSD(T), which lacks that Ti case, is off by 6%, 16%, elevenfold, eightfold and 21%. Four more cases have no calculated rate. Nearly all the rates are of silanes and germanes, and none is of Mo, W, Ru, Rh or Ir, nor of an exchange between centres, a silylation, an addition to an oxo or a transfer of O.", "In 47 random cases with a rate, most of them small, a separate search from other random starts gave one over ten times higher in 1 (2%), by 300,000 times, and over ten times lower in 2.", "DFT refines only the potential's lowest saddle for a stage, unless that fails. "], "molecules": {"Al(CH3)2Cl": {"spin": "singlet", "reacting_bonds": ["Al–C 1.94 Å, order 1.10"], "charges_e": ["Al +0.58"], "dipole_D": 2.18, "symmetry_number": 2}, "AlH(CH3)2": {"spin": "singlet", "reacting_bonds": ["Al–H 1.59 Å, order 0.94"], "charges_e": ["Al +0.55"], "dipole_D": 0.75, "symmetry_number": 2}, "AlH(CH3)Cl": {"spin": "singlet", "reacting_bonds": ["Al–H 1.58 Å, order 0.95"], "charges_e": ["Al +0.55"], "dipole_D": 1.95, "symmetry_number": 1}, "Al(CH3)3": {"spin": "singlet", "reacting_bonds": ["Al–C 1.96 Å, order 1.05"], "dipole_D": 0.01, "symmetry_number": 6}}, "reaction_enthalpy_at_298_K_kJ_mol": {"ωB97M-V": 4.6, "PW6B95-D3(BJ)": 4.7, "PBE0-D3(BJ)": 4.9, "r²SCAN-D4": 4.7, "CCSD(T)": 4.1, "range": "0.8 kJ/mol, of values near zero", "signs": "agree"}, "of_which_zero_point_kJ_mol": -0.2, "reaction_entropy_at_298_K_J_mol_K": -5.6, "ωB97M-V_reaction_free_energy_at_1_bar_kJ_mol": {"100 °C": 6.7, "200 °C": 7.3, "300 °C": 7.8, "400 °C": 8.3}, "paths": [{"whole_spin": "singlet", "tries": 64, "path": "The lowest found. A lower one may exist.", "stages": [{"no_barrier": "On the potential the free reactants can fall together into the products' complex with no barrier. ωB97X-D3(BJ) single points at 25 places on that approach, from +2 to -141 kJ/mol over those molecules in their lowest spins, show none over 4 kJ/mol, though one between two of them wouldn't show, and that functional and basis tend to bind more than ωB97M-V does."}], "lowest_complexes_found": [{"what": "the reactants' complex", "enthalpy_over_the_free_reactants_at_298_K_kJ_mol": {"ωB97M-V": -133.9, "PW6B95-D3(BJ)": -141.8, "PBE0-D3(BJ)": -143.3, "r²SCAN-D4": -143.0, "range": "9.4 kJ/mol, 7% of their mean size", "signs": "agree"}, "entropy_at_298_K_J_mol_K": -189.4, "parting": ["Al–C 1.94 Å, order 1.12", "Al–H 1.72 Å, order 0.47"], "forming": ["Al–H 1.72 Å, order 0.47", "Al–C 4.04 Å, order 0.00"], "other_bonds_between_the_two": ["Al–Al 2.81 Å, order 0.17", "Cl–Al 2.30 Å, order 0.61"], "charge_on_the_first_reactants_atoms_e": 0.01}]}], "rates": {"no_saddle": "The methods enter only by the reaction's free energy, so their agreement says nothing of the rate's error.", "°C": [100, 200, 300, 400], "log10_rate_constant_cm3_per_molecule_and_s": {"ωB97M-V": [-10.4, -10.3, -10.1, -10.0], "PW6B95-D3(BJ)": [-10.4, -10.3, -10.1, -10.1], "PBE0-D3(BJ)": [-10.5, -10.3, -10.2, -10.1], "r²SCAN-D4": [-10.4, -10.3, -10.1, -10.1], "CCSD(T)": [-10.4, -10.2, -10.1, -10.0], "range": [0.1, 0.1, 0.1, 0.1]}, "ωB97M-V_log10_chance_per_collision": [-1.0, -0.9, -0.8, -0.7], "ωB97M-V_limited_at_300_°C_by": "the products' parting, so this is only a ceiling, and the need to line up can make the real rate far lower"}, "doubts": ["Some of these results are doubtful; see the notes after them."], "notes_on_the_results": {"doubts": ["At 100 °C and 1 bar a complex's free energy in ωB97M-V is 63 kJ/mol under both the free reactants' and the products'. So once collisions have cooled it the pair can be held there, and the products may come far more slowly than this rate, which counts only free reactants."]}, "run_times": ["search over shapes, conformers and spins, with the learned potential OrbMol-v2, 4 runs (7 to 13 atoms): 15 to 28 s each on 4 vCPUs (AMD EPYC).", "ωB97X-D3(BJ) relaxations and vibrations, and single points in four functionals, in PySCF, 4 runs (7 to 13 atoms): 58 to 320 s each on 4 vCPUs (AMD EPYC).", "search for a reaction's path, with the learned potential OrbMol-v2 (20 atoms): 582 s on 16 vCPUs (AMD EPYC).", "ωB97X-D3(BJ) single points along a path, in PySCF (20 atoms): 354 s on 8 vCPUs (AMD EPYC).", "ωB97X-D3(BJ) relaxation of a complex, its vibrations, and single points in four functionals, in PySCF (20 atoms): 1,160 s on 8 vCPUs (AMD EPYC).", "CCSD(T) in a triple-zeta basis, and MP2 in that and a quadruple-zeta one, in PySCF, 2 runs (10 to 13 atoms): 167 to 398 s each on 8 vCPUs (AMD EPYC).", "CCSD(T) in a triple-zeta basis, and MP2 in that and a quadruple-zeta one, in PySCF, 2 runs (7 to 10 atoms): 56 to 158 s each on 4 vCPUs (AMD EPYC)."]}